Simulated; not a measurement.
{"series": "Adsorption of compounds of Mo on a free monolayer of MoS₂, beyond DFT", "what_changes": "the ligands", "about": "These values are gathered from the members' own records, and the series may have further members that aren't given here. A pair of members is compared in the methods that have both. The methods disagree on it if two put it in opposite orders, each by more than any stated margin, and it's otherwise too close to tell if one is within that margin. Signs are counted likewise. A percentage is null where the mean size is within the margin. Agreement between methods doesn't show that they're right.", "quantities": [{"quantity": "adsorption energy, in eV", "methods_and_checks": ["Plane-wave PAW DFT, with one adsorbate in a periodic slab's cell. A learned potential proposed the poses, r²SCAN+rVV10 relaxed the best, and the other functionals took its lowest structure, which they relaxed again on metals and left as it was elsewhere, so another form may be lower in them. Each value is for the lowest structure found in which the adsorbate stays whole, counted from the clean slab and the free adsorbate, and is negative for binding. A member that reacted in every start, or in effect in its lowest structure, is missing. Reactions weren't searched for and no barrier was calculated, so a member with no remark on a lower product may be only metastable too. Members can also differ in their cell, as each one's coverage shows, and unlike surfaces in their slab's thickness and in how fully they're ended. The methods beyond DFT are single points on r²SCAN+rVV10's structures. The RPA takes the whole slab and PBEsol's orbitals, and rSE adds renormalised single excitations. A CCSD(T)-corrected value is RPA+rSE's on the slab, or failing that r²SCAN+rVV10's, plus CCSD(T)'s difference from it on a capped cluster."], "members": [{"member": "MoO2Cl2", "note": "0.7 per nm²; no bond to the surface; in r²SCAN+rVV10 its class is unchecked against measurements; in RPA+rSE its class is unchecked against measurements", "RPA+rSE": -0.44, "RPA": -0.38, "r²SCAN+rVV10": -0.41, "rev-vdW-DF2": -0.38, "RPBE-D3": -0.5, "HSE06-D3": -0.72, "ωB97M-V": -0.49}, {"member": "Mo(CO)6", "note": "0.7 per nm²; no bond to the surface; in r²SCAN+rVV10 its class is unchecked against measurements; in RPA+rSE its class is unchecked against measurements", "RPA+rSE": -0.37, "RPA": -0.34, "r²SCAN+rVV10": -0.37, "rev-vdW-DF2": -0.33, "RPBE-D3": -0.42, "HSE06-D3": -0.58, "ωB97M-V": -0.44}], "agreement": {"margin": 0.05, "all methods": {"on_each_member's_sign": {"agree": 2, "disagree": 0}, "on_each_pair's_order": {"agree": 0, "disagree": 0, "too_close_to_tell": 1}}, "RPA against RPA+rSE": {"on_each_member's_sign": {"agree": 2, "disagree": 0}, "on_each_pair's_order": {"agree": 0, "disagree": 0, "too_close_to_tell": 1}, "mean_difference": 0.045, "mean_absolute_difference_as_percent_of_the_mean_size": 11.1, "mean_absolute_difference_in_changes_between_members_as_percent_of_their_mean_size": 42.9}, "r²SCAN+rVV10 against RPA+rSE": {"on_each_member's_sign": {"agree": 2, "disagree": 0}, "on_each_pair's_order": {"agree": 0, "disagree": 0, "too_close_to_tell": 1}, "mean_difference": 0.015, "mean_absolute_difference_as_percent_of_the_mean_size": 3.7, "mean_absolute_difference_in_changes_between_members_as_percent_of_their_mean_size": 42.9}, "rev-vdW-DF2 against RPA+rSE": {"on_each_member's_sign": {"agree": 2, "disagree": 0}, "on_each_pair's_order": {"agree": 0, "disagree": 0, "too_close_to_tell": 1}, "mean_difference": 0.05, "mean_absolute_difference_as_percent_of_the_mean_size": 12.3, "mean_absolute_difference_in_changes_between_members_as_percent_of_their_mean_size": 28.6}, "RPBE-D3 against RPA+rSE": {"on_each_member's_sign": {"agree": 2, "disagree": 0}, "on_each_pair's_order": {"agree": 1, "disagree": 0}, "mean_difference": -0.055, "mean_absolute_difference_as_percent_of_the_mean_size": 13.6, "mean_absolute_difference_in_changes_between_members_as_percent_of_their_mean_size": 14.3}, "HSE06-D3 against RPA+rSE": {"on_each_member's_sign": {"agree": 2, "disagree": 0}, "on_each_pair's_order": {"agree": 1, "disagree": 0}, "mean_difference": -0.245, "mean_absolute_difference_as_percent_of_the_mean_size": 60.5, "mean_absolute_difference_in_changes_between_members_as_percent_of_their_mean_size": 100.0}, "ωB97M-V against RPA+rSE": {"on_each_member's_sign": {"agree": 2, "disagree": 0}, "on_each_pair's_order": {"agree": 0, "disagree": 0, "too_close_to_tell": 1}, "mean_difference": -0.06, "mean_absolute_difference_as_percent_of_the_mean_size": 14.8, "mean_absolute_difference_in_changes_between_members_as_percent_of_their_mean_size": 28.6}}}]}